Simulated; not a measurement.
{"subject": "Diffusion of Cl in place of Al, with one Al vacancy, along the Σ11 (113)[1-10] symmetric tilt boundary of Al3Sc (L12)", "series": ["Vacancies, alone or with a guest, diffusing along the Σ11 (113)[1-10] symmetric tilt boundary of Al3Sc (L12), in which the moving element changes", "Diffusion of Cl in place of Al, with one Al vacancy, along grain boundaries of Al3Sc (L12), in which the boundary changes"], "method": "Plane-wave PAW r²SCAN, at a cutoff of 360 eV, with no spin–orbit coupling, zero-point energy, tunnelling or entropy. The periodic cell has 176 sites and one defect, 10.0 Å from its images. Its size is fixed, as are the atoms at its second boundary, 13.8 Å away. The perfect crystal's cell has 108 sites, and meshes that are about as dense. A learned potential proposed the defect's forms and the hops between them, some of several atoms at once, within about 4.5 Å of the boundary. An optimiser of ours then relaxed on r²SCAN's forces the forms that might be lowest, and the forms and saddles of the lowest routes, aiming at 0.03 eV/Å, on 4 k-points and with a Gaussian smearing of 0.25 eV. Those runs had no spin. It passed by those of the host's hops that the potential, corrected by the case's DFT results, put about 0.3 eV or more under their route's top. Hops in which atoms pass from site to site in a ring round the cell, or that take an antisite about half its width from the rest of the defect, were left out. Each relaxed hop was traced from end to end, in steps that move no atom by more than about 1 Å, so a short one may have no points but its ends and its top. No frequencies were calculated. Each energy is a single point on 18 k-points, with a search for lower electronic states, extrapolated from a smearing of 0.15 eV. There the program solves a few k-points and interpolates to the rest, and the search's trials take a coarser mesh. The other methods are such single points on r²SCAN's deciding structures, on 18 k-points, scaled to their own volume of Al3Sc: PBEsol (390 eV, lengths × 0.9961) and RPBE (390 eV, lengths × 1.0128). Lengths, charges and moments are r²SCAN's. A route is a chain of hops that carries Cl on without end, at least partly along the named direction, and its migration barrier is its highest point over that defect's lowest form. A guest and its vacancy or extra atom travel together, within about half the cell's width, so routes on which they part are left out. Of the host's atoms only Al was sent from site to site, so forms and routes with antisites weren't sought, though any that turned up count. They could raise or lower the barrier. Each migration barrier counts from the lowest state in its own cell, so where the boundary binds the mover it can have a higher one than the crystal and still carry more.", "known_errors": "In random cases without a gap, a second search, twice as hard and on another potential, changed the easiest direction's value by 0.03 eV on average (2% of the mean value), and by over 0.1 eV in 4 of 32, and the other direction's by 0.02 eV on average (1% of the mean value), and by over 0.1 eV in 3 of 32. In tests, mostly of metals' grain boundaries, a new search in a cell of about twice the area changed the easiest direction's value by 0.15 eV on average (8% of the mean value), and by over 0.1 eV in 7 of 12, and the other direction's by 0.13 eV on average (6% of the mean value), and by over 0.1 eV in 3 of 11. One ordered boundary or interface at 0 K isn't a real one, which is more disordered and has many routes. ", "lab_check": "Too few measurements could be compared to pass or fail our migration barriers in conducting compounds. The mean error of r²SCAN was 1.56 eV for 3 loosely measured activation energies of guests in films of TiN (205% of their size, with all of ours too high). Such measurements disagree widely, and a film may have open gaps between its grains.", "clean_boundary": {"method": "r²SCAN", "crystal": "L12", "sigma": 11, "disorientation_deg": 50.48, "energy_J_m2": 0.538, "excess_volume_A": 0.29, "work_of_separation_J_m2": 2.57, "roomiest_hole_radius_A": 2.23, "roomiest_hole_radius_in_the_bulk_A": 2.04, "repeat_in_coincidence_cells": 1, "found_by": "A search of 1,468 trials on interatomic potentials, ranked by the learned PET-MAD, varied the grains' slide, the boundary's number of atoms and its repeat, at the crystal's composition. r²SCAN relaxed the lowest candidates, and this is the lowest of those that ended soundly, or the simplest that ties with it."}, "doubts": ["At the boundary a lone Al vacancy's lowest form has antisites in r²SCAN. Those weren't sought systematically beside the guest, so the pair may be only metastable, and its values don't compare with that vacancy's."], "in_the_perfect_crystal": [{"defect": "Cl in place of Al, with one Al vacancy", "searched": {"PET-MAD": {"starts": 30, "forms": 9, "paths": 38}, "r²SCAN": {"forms": 3, "paths": 2, "further_tops_looked_at": 4}}, "forms": [{"form": "A", "Cl": {"neighbours_A": {"Sc": [2.52, 2.53], "Al": [2.62, 2.63]}, "next_atom_beyond_those_A": 3.22, "Voronoi_volume_A3": 21.6, "from_the_nearest_Al_site_A": 1.38, "Bader_charge_e": -0.97}, "emptiest_Al_site_before_it_was_emptied": {"neighbours_A": {"Sc": [2.89, 2.89, 2.89, 2.89], "Al": [2.89, 2.89, 2.89, 2.89, 2.89, 2.89, 2.89, 2.89]}, "next_atom_beyond_those_A": 4.09, "Voronoi_volume_A3": 17.1}, "nearest_atom_to_that_site_now_A": 1.51, "Cl_to_that_A": 1.51, "over_the_lowest_form_eV": {"r²SCAN": 0.0}}, {"form": "B", "Cl": {"neighbours_A": {"Sc": [2.79, 2.81, 2.86, 2.88], "Al": [2.8, 2.82, 2.82, 2.83, 3.24, 3.25, 3.26, 3.26]}, "next_atom_beyond_those_A": 3.67, "Voronoi_volume_A3": 18.0, "from_the_nearest_Al_site_A": 0.37, "Bader_charge_e": -1.0}, "emptiest_Al_site_before_it_was_emptied": {"neighbours_A": {"Sc": [2.89, 2.89, 2.89, 2.89], "Al": [2.89, 2.89, 2.89, 2.89, 2.89, 2.89, 2.89, 2.89]}, "next_atom_beyond_those_A": 4.09, "Voronoi_volume_A3": 17.1}, "nearest_atom_to_that_site_now_A": 2.85, "Cl_to_that_A": 4.09, "over_the_lowest_form_eV": {"r²SCAN": 1.08}}], "main_hops": [{"hop": 1, "between_forms": ["B", "A"], "atoms_that_move_A": [["Al", 2.97], ["Cl", 1.66]], "Cl_at_the_top": {"neighbours_A": {"Al": [2.59, 2.79, 2.96, 3.16, 3.21], "Sc": [2.6, 2.75, 3.08]}, "next_atom_beyond_those_A": 3.28, "Voronoi_volume_A3": 19.3, "Bader_charge_e": -1.0}, "top_over_its_two_ends_eV": {"r²SCAN": [0.52, 1.6]}, "top_over_the_lowest_form_eV": {"r²SCAN": 1.6}}], "lowest_route_in_any_direction": {"hops_in_a_repeat": 5, "repeat_A": 4.09, "highest_hop": 1, "migration_barrier_eV": {"r²SCAN": 1.6, "PBEsol": 1.51, "RPBE": 1.41}}}], "at_the_boundary": [{"defect": "Cl in place of Al, with one Al vacancy", "searched": {"PET-MAD": {"starts": 292, "forms": 249, "paths": 448}, "r²SCAN": {"forms": 32, "paths": 20, "further_tops_looked_at": 12}}, "forms": [{"form": "A", "Cl": {"height_A": 0.4, "neighbours_A": {"Sc": [2.41, 2.69, 2.69, 3.11], "Al": [2.91]}, "next_atom_beyond_those_A": 3.3, "Voronoi_volume_A3": 21.8, "from_the_nearest_Al_site_A": 0.8, "Bader_charge_e": -0.9}, "emptiest_Al_site_before_it_was_emptied": {"height_A": 2.55, "neighbours_A": {"Sc": [2.86, 2.88, 2.92, 2.95], "Al": [2.87, 2.88, 2.88, 2.88, 2.91, 2.92, 2.95, 2.98]}, "next_atom_beyond_those_A": 4.08, "Voronoi_volume_A3": 17.4}, "nearest_atom_to_that_site_now_A": 2.49, "Cl_to_that_A": 2.49, "over_the_lowest_form_eV": {"r²SCAN": 0.0}}, {"form": "B", "Cl": {"height_A": 0.39, "neighbours_A": {"Sc": [2.41, 2.69, 2.7, 3.1], "Al": [2.91]}, "next_atom_beyond_those_A": 3.29, "Voronoi_volume_A3": 21.8, "from_the_nearest_Al_site_A": 0.8, "Bader_charge_e": -0.9}, "emptiest_Al_site_before_it_was_emptied": {"height_A": 2.55, "neighbours_A": {"Sc": [2.86, 2.88, 2.92, 2.95], "Al": [2.87, 2.88, 2.88, 2.88, 2.91, 2.92, 2.95, 2.98]}, "next_atom_beyond_those_A": 4.08, "Voronoi_volume_A3": 17.4}, "nearest_atom_to_that_site_now_A": 2.5, "Cl_to_that_A": 2.5, "over_the_lowest_form_eV": {"r²SCAN": 0.0}}, {"form": "C", "Cl": {"height_A": 1.56, "neighbours_A": {"Sc": [2.55, 2.59, 2.85], "Al": [2.67, 3.05, 3.05, 3.12]}, "next_atom_beyond_those_A": 3.33, "Voronoi_volume_A3": 20.8, "from_the_nearest_Al_site_A": 0.63, "Bader_charge_e": -0.97}, "emptiest_Al_site_before_it_was_emptied": {"height_A": 2.55, "neighbours_A": {"Sc": [2.86, 2.88, 2.92, 2.95], "Al": [2.87, 2.88, 2.88, 2.88, 2.91, 2.92, 2.95, 2.98]}, "next_atom_beyond_those_A": 4.08, "Voronoi_volume_A3": 17.4}, "nearest_atom_to_that_site_now_A": 2.33, "Cl_to_that_A": 2.33, "over_the_lowest_form_eV": {"r²SCAN": 0.45}}, {"form": "D", "Cl": {"height_A": 0.09, "neighbours_A": {"Al": [2.39, 2.87], "Sc": [2.72, 2.86]}, "next_atom_beyond_those_A": 3.17, "Voronoi_volume_A3": 22.6, "from_the_nearest_Al_site_A": 0.88, "Bader_charge_e": -0.96, "moment_muB": 0.01}, "emptiest_Al_site_before_it_was_emptied": {"height_A": 1.35, "neighbours_A": {"Al": [2.71, 2.83, 2.87, 2.88, 2.88, 2.9, 2.91, 2.92], "Sc": [2.88, 2.92, 3.01]}, "next_atom_beyond_those_A": 3.95, "Voronoi_volume_A3": 17.7}, "nearest_atom_to_that_site_now_A": 2.19, "Cl_to_that_A": 2.19, "over_the_lowest_form_eV": {"r²SCAN": 0.83}}, {"form": "E", "Cl": {"height_A": 0.42, "neighbours_A": {"Sc": [2.41, 2.48, 2.6], "Al": [2.47, 2.84, 3.08]}, "next_atom_beyond_those_A": 3.47, "Voronoi_volume_A3": 20.5, "from_the_nearest_Al_site_A": 1.6, "Bader_charge_e": -1.06}, "emptiest_Al_site_before_it_was_emptied": {"height_A": 0.0, "neighbours_A": {"Sc": [2.89, 2.89, 3.07, 3.07], "Al": [2.9, 2.9, 2.9, 2.9, 2.98, 2.98, 2.98, 2.98]}, "next_atom_beyond_those_A": 4.15, "Voronoi_volume_A3": 18.5}, "nearest_atom_to_that_site_now_A": 2.78, "Cl_to_that_A": 2.78, "over_the_lowest_form_eV": {"r²SCAN": 1.1}}, {"form": "F", "Cl": {"height_A": 1.47, "neighbours_A": {"Sc": [2.68, 2.72, 2.78, 2.81], "Al": [2.91, 2.99, 3.0, 3.02, 3.03, 3.18, 3.22]}, "next_atom_beyond_those_A": 3.92, "Voronoi_volume_A3": 18.3, "from_the_nearest_Al_site_A": 0.14, "Bader_charge_e": -0.99}, "emptiest_Al_site_before_it_was_emptied": {"height_A": 0.0, "neighbours_A": {"Sc": [2.89, 2.89, 3.07, 3.07], "Al": [2.9, 2.9, 2.9, 2.9, 2.98, 2.98, 2.98, 2.98]}, "next_atom_beyond_those_A": 4.15, "Voronoi_volume_A3": 18.5}, "nearest_atom_to_that_site_now_A": 2.85, "Cl_to_that_A": 4.17, "over_the_lowest_form_eV": {"r²SCAN": 1.31}}, {"form": "G", "Cl": {"height_A": 1.36, "neighbours_A": {"Al": [2.54, 2.56], "Sc": [2.57]}, "next_atom_beyond_those_A": 2.83, "Voronoi_volume_A3": 19.2, "from_the_nearest_Al_site_A": 0.63, "Bader_charge_e": -1.05}, "emptiest_Al_site_before_it_was_emptied": {"height_A": 2.56, "neighbours_A": {"Al": [2.83, 2.83, 2.92, 2.92, 2.94, 2.94, 2.99, 2.99], "Sc": [2.87, 2.88, 2.89, 2.89]}, "next_atom_beyond_those_A": 4.07, "Voronoi_volume_A3": 17.4}, "nearest_atom_to_that_site_now_A": 2.8, "Cl_to_that_A": 4.39, "over_the_lowest_form_eV": {"r²SCAN": 1.46}}], "main_hops": [{"hop": 1, "between_forms": ["E", "F"], "atoms_that_move_A": [["Cl", 1.63]], "Cl_at_the_top": {"height_A": 1.03, "neighbours_A": {"Sc": [2.54, 2.54], "Al": [2.6, 2.81]}, "next_atom_beyond_those_A": 3.12, "Voronoi_volume_A3": 19.5, "Bader_charge_e": -1.01}, "top_over_its_two_ends_eV": {"r²SCAN": [0.34, 0.13]}, "top_over_the_lowest_form_eV": {"r²SCAN": 1.44}}, {"hop": 2, "between_forms": ["one that isn't listed", "one that isn't listed"], "atoms_that_move_A": [["Al", 3.01]], "Al_at_the_top": {"height_A": 1.62, "neighbours_A": {"Al": [2.53, 2.54, 2.78, 2.83], "Sc": [2.85, 2.86]}, "next_atom_beyond_those_A": 3.49, "Voronoi_volume_A3": 22.0, "Bader_charge_e": -0.82}, "top_over_the_lowest_form_eV": {"r²SCAN": 1.8}}, {"hop": 3, "between_forms": ["C", "F"], "atoms_that_move_A": [["Al", 3.01]], "Al_at_the_top": {"height_A": 1.62, "neighbours_A": {"Al": [2.52, 2.53, 2.79, 2.83], "Sc": [2.83, 2.86]}, "next_atom_beyond_those_A": 3.43, "Voronoi_volume_A3": 22.0, "Bader_charge_e": -0.88}, "top_over_its_two_ends_eV": {"r²SCAN": [1.39, 0.53]}, "top_over_the_lowest_form_eV": {"r²SCAN": 1.84}}, {"hop": 4, "between_forms": ["one that isn't listed", "one that isn't listed"], "atoms_that_move_A": [["Al", 2.87]], "Al_at_the_top": {"height_A": 3.6, "neighbours_A": {"Al": [2.52, 2.54, 2.76, 2.89], "Sc": [2.79, 2.83]}, "next_atom_beyond_those_A": 3.38, "Voronoi_volume_A3": 21.2, "Bader_charge_e": -0.76}, "top_over_the_lowest_form_eV": {"r²SCAN": 2.0}}, {"hop": 5, "between_forms": ["one that isn't listed", "one that isn't listed"], "atoms_that_move_A": [["Al", 3.32], ["Cl", 2.02]], "Cl_at_the_top": {"height_A": 1.02, "neighbours_A": {"Al": [2.33, 3.09, 3.12], "Sc": [2.71, 2.74, 2.81, 2.97]}, "next_atom_beyond_those_A": 3.24, "Voronoi_volume_A3": 18.8, "Bader_charge_e": -1.07, "moment_muB": 0.02}, "top_over_the_lowest_form_eV": {"r²SCAN": 2.0}}, {"hop": 6, "between_forms": ["one that isn't listed", "one that isn't listed"], "atoms_that_move_A": [["Al", 2.76]], "Al_at_the_top": {"height_A": 1.91, "neighbours_A": {"Al": [2.59, 2.59, 3.01, 3.04], "Sc": [2.78, 2.89]}, "next_atom_beyond_those_A": 3.31, "Voronoi_volume_A3": 21.9, "Bader_charge_e": -0.66}, "top_over_the_lowest_form_eV": {"r²SCAN": 2.02}}, {"hop": 7, "between_forms": ["G", "D"], "atoms_that_move_A": [["Al", 3.04], ["Cl", 1.78]], "Cl_at_the_top": {"height_A": 1.03, "neighbours_A": {"Al": [2.45, 2.48], "Sc": [2.51]}, "next_atom_beyond_those_A": 2.83, "Voronoi_volume_A3": 20.9, "Bader_charge_e": -1.03, "moment_muB": 0.0}, "top_over_its_two_ends_eV": {"r²SCAN": [0.63, 1.27]}, "top_over_the_lowest_form_eV": {"r²SCAN": 2.1}}], "lowest_route_along_[1-10]": {"hops_in_a_repeat": 12, "repeat_A": {"[1-10]": 5.78, "[33-2]": 0.0}, "highest_hop": 3, "migration_barrier_eV": {"r²SCAN": 1.84, "PBEsol": 1.7, "RPBE": 1.64}}, "lowest_route_along_[33-2]": {"hops_in_a_repeat": 22, "repeat_A": {"[1-10]": 2.89, "[33-2]": 9.58}, "highest_hop": 7, "migration_barrier_eV": {"r²SCAN": 2.1, "PBEsol": 1.92, "RPBE": 1.84}}}], "result": {"in the perfect crystal": {"migration_barrier_eV": {"r²SCAN": 1.6, "PBEsol": 1.51, "RPBE": 1.41}}, "along [1-10]": {"migration_barrier_eV": {"r²SCAN": 1.84, "PBEsol": 1.7, "RPBE": 1.64}}, "along [33-2]": {"migration_barrier_eV": {"r²SCAN": 2.1, "PBEsol": 1.92, "RPBE": 1.84}}, "segregation_energy_eV_negative_if_bound": {"r²SCAN": -1.08, "PBEsol": -0.89, "RPBE": -0.85}, "easiest_top_over_the_lowest_state_in_the_perfect_crystal_eV": {"r²SCAN": 0.76, "PBEsol": 0.8, "RPBE": 0.79}, "easiest_direction_less_the_perfect_crystal_eV": {"r²SCAN": 0.24, "PBEsol": 0.19, "RPBE": 0.23}, "agreement": "The methods agree on the sign. In r²SCAN, PBEsol and RPBE the migration barrier is higher along the boundary. They span 0.05 eV, or 21% of the largest.", "with_the_segregation_energy_counted": {"about": "That difference plus the segregation energy is the change in the activation energy of the flux that this defect carries, while it's dilute and in equilibrium with the perfect crystal. A strongly bound one soon fills its sites, and then gains less. Another defect may carry more.", "easiest_direction_less_the_perfect_crystal_eV": {"r²SCAN": -0.84, "PBEsol": -0.71, "RPBE": -0.62}, "agreement": "The methods agree on the sign. In r²SCAN, PBEsol and RPBE that flux has a lower activation energy along the boundary. They span 0.22 eV, or 26% of the largest."}, "log10_rates": {"about": "The common logarithm of (kT/h) exp(−E/kT), per second, with that migration barrier as E. The prefactor is assumed, and entropies and correlation are left out, so it may be off by a few powers of ten. It's for a defect that is already there.", "at_100_C": {"easiest direction": {"r²SCAN": -12.0, "PBEsol": -10.1, "RPBE": -9.3, "spread": 2.7}, "perfect crystal": {"r²SCAN": -8.7, "PBEsol": -7.5, "RPBE": -6.2, "spread": 2.5}}, "at_400_C": {"easiest direction": {"r²SCAN": -0.6, "PBEsol": 0.4, "RPBE": 0.9, "spread": 1.5}, "perfect crystal": {"r²SCAN": 1.2, "PBEsol": 1.8, "RPBE": 2.6, "spread": 1.4}}}}, "structures": {"of": "Cl in place of Al, with one Al vacancy, at the boundary, relaxed in r²SCAN", "cell_A": [[11.5587, 0.0, 0.0], [-2.8897, 9.584, 0.0], [0.0, 0.0, 27.6791]], "boundary_at_z_A": 13.84, "symbols": "Sc Sc Sc Sc Sc Sc Al Al Al Al Al Al Al Al Al Al Al Al Al Al Al Al Al Al Sc Sc Sc Sc Sc Sc Sc Sc Sc Sc Sc Sc Sc Sc Sc Sc Sc Sc Sc Sc Sc Sc Sc Sc Sc Sc Sc Sc Sc Sc Sc Sc Sc Sc Sc Sc Sc Sc Al Al Al Al Al Al Al Al Al Al Al Al Al Al Al Al Al Al Al Al Al Al Al Al Al Al Al Al Al Al Al Al Al Al Al Al Al Al Al Al Al Al Al Al Al Al Al Al Al Al Al Al Al Al Al Al Al Al Al Al Al Al Al Al Al Al Al Al Al Al Al Al Al Al Al Al Al Al Al Al Al Al Al Al Al Al Al Al Al Al Al Al Al Al Al Al Al Al Al Al Al Al Al Al Al Al Al Al Al Al Al Al Cl", "lowest_form_A": [[7.22, 4.83, 0.0], [4.34, 7.4, 1.47], [4.34, 7.4, 26.21], [13.0, 4.83, 0.0], [10.11, 7.4, 1.47], [10.11, 7.4, 26.21], [8.64, 9.56, 0.0], [4.34, 4.7, 0.0], [5.81, 9.56, 0.0], [2.9, 2.57, 1.35], [5.77, 2.57, 1.35], [7.22, 7.4, 1.39], [7.22, 7.4, 26.29], [5.77, 2.57, 26.32], [2.9, 2.57, 26.32], [14.42, 9.56, 0.0], [10.11, 4.7, 0.0], [11.59, 9.56, 0.0], [8.68, 2.57, 1.35], [11.55, 2.57, 1.35], [13.0, 7.4, 1.39], [13.0, 7.4, 26.29], [11.55, 2.57, 26.32], [8.68, 2.57, 26.32], [4.33, 0.4, 2.61], [1.44, 3.04, 3.83], [4.34, 5.64, 5.04], [7.22, 8.26, 6.31], [1.43, 1.28, 7.52], [4.34, 3.89, 8.76], [7.23, 6.53, 10.02], [4.32, 9.2, 11.21], [4.29, 2.12, 12.26], [1.53, 4.77, 13.86], [4.32, 2.26, 15.29], [4.33, 9.23, 16.47], [7.22, 6.58, 17.68], [4.33, 3.95, 18.92], [1.44, 1.33, 20.15], [7.22, 8.3, 21.38], [4.33, 5.67, 22.65], [1.44, 3.06, 23.85], [4.33, 0.42, 25.07], [10.11, 0.41, 2.61], [7.23, 3.04, 3.83], [10.12, 5.65, 5.04], [13.01, 8.25, 6.3], [7.22, 1.28, 7.52], [10.13, 3.91, 8.8], [13.02, 6.51, 10.01], [10.12, 9.17, 11.22], [10.09, 2.2, 12.36], [7.15, 4.81, 13.83], [10.12, 2.23, 15.31], [10.11, 9.2, 16.46], [13.0, 6.58, 17.68], [10.11, 3.95, 18.89], [7.22, 1.34, 20.15], [13.0, 8.3, 21.38], [10.11, 5.68, 22.64], [7.22, 3.06, 23.85], [10.11, 0.42, 25.07], [5.79, 5.19, 2.55], [2.88, 5.19, 2.55], [1.44, 0.46, 2.56], [4.34, 3.04, 3.8], [5.78, 7.83, 3.85], [2.89, 7.83, 3.85], [7.23, 5.65, 5.05], [5.78, 0.86, 5.06], [2.89, 0.86, 5.06], [2.89, 3.47, 6.29], [5.78, 3.48, 6.29], [4.34, 8.25, 6.31], [4.33, 1.28, 7.5], [5.77, 6.08, 7.54], [2.9, 6.06, 7.56], [2.89, 8.67, 8.76], [5.77, 8.68, 8.78], [1.45, 3.9, 8.79], [5.77, 1.73, 9.94], [2.84, 1.73, 9.94], [4.32, 6.47, 10.11], [7.22, 9.13, 11.28], [5.89, 4.32, 11.13], [1.38, 2.14, 12.46], [2.86, 7.13, 12.52], [5.79, 7.1, 12.52], [0.02, 0.04, 13.84], [2.87, 0.03, 13.83], [5.74, 7.05, 15.18], [2.9, 7.07, 15.19], [1.44, 2.21, 15.24], [2.86, 4.42, 16.48], [5.79, 4.43, 16.46], [7.22, 9.15, 16.38], [4.33, 6.58, 17.66], [2.88, 1.77, 17.7], [5.77, 1.78, 17.7], [1.44, 3.95, 18.9], [2.88, 8.74, 18.92], [5.78, 8.74, 18.92], [5.78, 6.12, 20.16], [2.89, 6.12, 20.16], [4.33, 1.34, 20.16], [4.33, 8.29, 21.37], [2.89, 3.51, 21.38], [5.78, 3.51, 21.39], [5.78, 0.89, 22.62], [2.88, 0.89, 22.62], [7.22, 5.68, 22.63], [2.89, 7.86, 23.83], [5.78, 7.86, 23.83], [4.33, 3.06, 23.88], [1.44, 0.47, 25.12], [2.88, 5.2, 25.13], [5.79, 5.19, 25.13], [11.57, 5.19, 2.55], [8.66, 5.19, 2.55], [7.22, 0.46, 2.55], [10.12, 3.04, 3.8], [11.56, 7.83, 3.85], [8.66, 7.83, 3.85], [13.01, 5.65, 5.05], [11.56, 0.86, 5.06], [8.66, 0.86, 5.06], [8.68, 3.47, 6.29], [11.57, 3.48, 6.31], [10.11, 8.26, 6.31], [10.1, 1.3, 7.52], [11.56, 6.08, 7.54], [8.67, 6.08, 7.54], [8.66, 8.7, 8.77], [11.56, 8.7, 8.76], [7.24, 3.92, 8.74], [11.53, 1.71, 9.98], [8.65, 1.75, 9.98], [10.12, 6.53, 10.03], [12.99, 9.09, 11.23], [11.61, 4.37, 11.3], [8.69, 4.42, 11.29], [7.2, 2.21, 12.45], [8.69, 7.02, 12.49], [11.56, 6.96, 12.47], [5.8, 0.09, 13.85], [10.12, 4.89, 13.84], [8.61, 0.08, 13.84], [11.54, 7.03, 15.18], [8.68, 7.03, 15.19], [7.22, 2.25, 15.24], [8.66, 4.44, 16.39], [11.56, 4.43, 16.4], [13.0, 9.15, 16.37], [10.11, 6.57, 17.65], [8.66, 1.78, 17.69], [11.56, 1.78, 17.69], [7.22, 3.95, 18.89], [8.66, 8.74, 18.91], [11.56, 8.74, 18.91], [11.56, 6.12, 20.15], [8.67, 6.12, 20.15], [10.11, 1.34, 20.16], [10.11, 8.29, 21.37], [8.67, 3.51, 21.38], [11.55, 3.51, 21.38], [11.56, 0.89, 22.62], [8.66, 0.89, 22.62], [13.0, 5.68, 22.64], [8.67, 7.85, 23.83], [11.56, 7.86, 23.83], [10.11, 3.06, 23.87], [7.22, 0.47, 25.12], [8.66, 5.2, 25.13], [11.57, 5.19, 25.13], [4.12, 4.22, 13.44]], "top_of_the_easiest_route_A": [[7.22, 4.83, 0.0], [4.34, 7.4, 1.47], [4.34, 7.4, 26.21], [13.0, 4.83, 0.0], [10.11, 7.4, 1.47], [10.11, 7.4, 26.21], [8.64, 9.56, 0.0], [4.34, 4.7, 0.0], [5.81, 9.56, 0.0], [2.9, 2.57, 1.35], [5.77, 2.57, 1.35], [7.22, 7.4, 1.39], [7.22, 7.4, 26.29], [5.77, 2.57, 26.32], [2.9, 2.57, 26.32], [14.42, 9.56, 0.0], [10.11, 4.7, 0.0], [11.59, 9.56, 0.0], [8.68, 2.57, 1.35], [11.55, 2.57, 1.35], [13.0, 7.4, 1.39], [13.0, 7.4, 26.29], [11.55, 2.57, 26.32], [8.68, 2.57, 26.32], [4.33, 0.41, 2.61], [1.44, 3.05, 3.83], [4.33, 5.67, 5.04], [7.22, 8.28, 6.3], [1.44, 1.32, 7.52], [4.33, 3.97, 8.82], [7.18, 6.56, 10.05], [4.34, 9.37, 11.28], [4.54, 2.18, 12.32], [1.51, 4.79, 13.84], [4.32, 2.16, 15.33], [4.34, 9.16, 16.51], [7.24, 6.52, 17.68], [4.35, 3.92, 18.9], [1.45, 1.3, 20.15], [7.23, 8.27, 21.38], [4.34, 5.66, 22.65], [1.45, 3.05, 23.85], [4.34, 0.41, 25.07], [10.11, 0.41, 2.61], [7.22, 3.05, 3.83], [10.11, 5.67, 5.04], [13.0, 8.28, 6.29], [7.23, 1.31, 7.49], [10.12, 3.95, 8.79], [12.98, 6.57, 9.99], [10.14, 9.21, 11.22], [9.9, 2.22, 12.36], [7.23, 4.74, 13.8], [10.15, 2.2, 15.33], [10.12, 9.18, 16.47], [13.01, 6.54, 17.69], [10.12, 3.92, 18.89], [7.23, 1.3, 20.16], [13.01, 8.27, 21.38], [10.12, 5.66, 22.65], [7.23, 3.04, 23.85], [10.12, 0.41, 25.07], [5.79, 5.19, 2.55], [2.88, 5.19, 2.55], [1.44, 0.47, 2.55], [4.33, 3.05, 3.81], [5.78, 7.84, 3.85], [2.88, 7.84, 3.84], [7.22, 5.67, 5.05], [5.78, 0.88, 5.05], [2.88, 0.88, 5.05], [2.89, 3.5, 6.3], [5.78, 3.51, 6.31], [4.33, 8.28, 6.31], [4.32, 1.33, 7.47], [5.78, 6.1, 7.56], [2.89, 6.11, 7.54], [2.89, 8.72, 8.75], [5.77, 8.72, 8.76], [1.43, 3.94, 8.75], [5.7, 1.7, 9.78], [2.89, 1.76, 9.98], [4.3, 6.62, 10.03], [7.24, 9.2, 11.24], [2.68, 4.26, 11.19], [1.43, 2.18, 12.53], [2.94, 7.04, 12.5], [5.9, 7.26, 12.59], [0.04, 0.04, 13.84], [4.86, 4.99, 12.22], [2.86, 0.04, 13.84], [5.78, 6.99, 15.22], [2.92, 7.0, 15.2], [1.47, 2.22, 15.28], [2.92, 4.4, 16.4], [5.78, 4.38, 16.37], [7.23, 9.1, 16.41], [4.34, 6.53, 17.68], [2.9, 1.74, 17.71], [5.79, 1.74, 17.71], [1.46, 3.92, 18.89], [2.89, 8.7, 18.93], [5.79, 8.7, 18.93], [5.79, 6.09, 20.16], [2.9, 6.09, 20.16], [4.34, 1.31, 20.17], [4.34, 8.27, 21.38], [2.89, 3.49, 21.38], [5.78, 3.49, 21.38], [5.78, 0.87, 22.62], [2.89, 0.87, 22.62], [7.23, 5.66, 22.64], [2.89, 7.84, 23.83], [5.78, 7.84, 23.83], [4.34, 3.05, 23.88], [1.45, 0.47, 25.13], [2.88, 5.19, 25.13], [5.79, 5.19, 25.13], [11.57, 5.19, 2.55], [8.66, 5.19, 2.55], [7.22, 0.47, 2.55], [10.11, 3.06, 3.8], [11.56, 7.85, 3.84], [8.66, 7.85, 3.85], [13.0, 5.67, 5.04], [11.56, 0.87, 5.05], [8.67, 0.88, 5.05], [8.65, 3.52, 6.3], [11.55, 3.5, 6.29], [10.11, 8.28, 6.31], [10.13, 1.32, 7.48], [11.55, 6.12, 7.53], [8.65, 6.11, 7.54], [8.65, 8.74, 8.78], [11.57, 8.74, 8.76], [7.21, 3.92, 8.83], [11.59, 1.79, 10.01], [8.77, 1.71, 9.81], [10.12, 6.61, 9.99], [13.04, 9.15, 11.28], [11.53, 4.41, 11.32], [8.76, 4.59, 11.22], [8.69, 7.06, 12.49], [11.57, 7.03, 12.49], [5.77, -0.05, 13.94], [10.13, 4.87, 13.82], [8.69, 0.0, 13.98], [11.55, 7.01, 15.2], [8.7, 7.0, 15.19], [7.22, 2.17, 15.28], [8.67, 4.39, 16.4], [11.58, 4.41, 16.39], [13.01, 9.1, 16.41], [10.12, 6.53, 17.66], [8.68, 1.73, 17.71], [11.57, 1.74, 17.7], [7.23, 3.91, 18.89], [8.67, 8.7, 18.92], [11.57, 8.7, 18.92], [11.56, 6.09, 20.15], [8.68, 6.09, 20.15], [10.12, 1.31, 20.16], [10.12, 8.27, 21.38], [8.68, 3.49, 21.38], [11.56, 3.49, 21.38], [11.57, 0.87, 22.62], [8.67, 0.87, 22.62], [13.01, 5.66, 22.64], [8.67, 7.84, 23.83], [11.56, 7.84, 23.83], [10.12, 3.04, 23.87], [7.23, 0.46, 25.13], [8.66, 5.19, 25.13], [11.57, 5.19, 25.13], [7.18, 2.46, 12.27]]}, "run_times": ["search for forms and paths on the learned potential PET-MAD (175 atoms): 3,483 s on 16 vCPUs (AMD EPYC).", "r²SCAN relaxations of forms, paths and saddles in the DFT code, 17 runs (175 atoms): 15 to 125 s each on one H100.", "force constants on the learned potential PET-MAD, from which DFT's optimiser starts, 13 runs (175 atoms): 49 to 465 s each on 8 vCPUs (AMD EPYC, Intel Xeon).", "search for forms and paths on the learned potential PET-MAD, 15 runs (107 to 175 atoms): 3 to 501 s each on 8 vCPUs (AMD EPYC, Intel Xeon).", "r²SCAN single point, with a search for lower electronic states, in the DFT code, 15 runs (175 to 176 atoms): 36 to 70 s each on one H100.", "PBEsol stresses of the perfect crystal, for its lattice, in the DFT code (4 atoms): 5 s on 16 vCPUs (AMD EPYC).", "PBEsol single point, with a search for lower electronic states, in the DFT code, 5 runs (175 atoms): 21 to 27 s each on one H100.", "RPBE stresses of the perfect crystal, for its lattice, in the DFT code (4 atoms): 5 s on 16 vCPUs (AMD EPYC).", "RPBE single point, with a search for lower electronic states, in the DFT code, 5 runs (175 atoms): 24 to 30 s each on one H100.", "PBEsol single point, with a search for lower electronic states, in the DFT code (176 atoms): 330 s on 16 vCPUs (Intel Xeon).", "RPBE single point, with a search for lower electronic states, in the DFT code (176 atoms): 364 s on 16 vCPUs (Intel Xeon).", "r²SCAN relaxations of forms, paths and saddles in the DFT code, 6 runs (107 atoms): 116 to 896 s each on 8 vCPUs (AMD EPYC, Intel Xeon).", "r²SCAN single point, with a search for lower electronic states, in the DFT code, 4 runs (107 to 108 atoms): 202 to 287 s each on 8 vCPUs (AMD EPYC 9755, Intel Xeon).", "PBEsol single point, with a search for lower electronic states, in the DFT code, 3 runs (107 to 108 atoms): 65 to 119 s each on 8 vCPUs (AMD EPYC).", "RPBE single point, with a search for lower electronic states, in the DFT code, 3 runs (107 to 108 atoms): 76 to 113 s each on 8 vCPUs (AMD EPYC, AMD EPYC 9755)."]}